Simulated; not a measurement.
{"material": "Fm-3m VN(100) on P4mm PbTiO₃(100)", "family": "metals on semiconductors and insulators", "design": {"substrate": "PbTiO3", "film": "VN", "fit": 1}, "method": "One abrupt interface between two stoichiometric slabs in vacuum, at 0 K, with the film strained to the substrate. Indices are on the axes of each space group's standard setting. Each crystal was relaxed beforehand in r²SCAN+rVV10 in VASP. The learned potential PET-MAD ranked its faces and endings, and with D3 chose the arrangement, and but for magnetic metals and some other magnets set the film's thinning and inner displacements and each slab's far face, which DFT holds as they are. r²SCAN+rVV10 in our DFT code (PAW, 480 eV, dipole correction) relaxed up to 6 Å on each side of the interface, and the same atoms of each slab alone, for up to three pairs of endings. The values are those of the pair with the highest work of separation less the cost of its two cuts, which is the potential's less what the bare slabs gain in DFT. Band edges are those of the unstrained bulk crystals in HSE06, plus any spin–orbit shift from r²SCAN in VASP, lined up by the atoms' potentials in each slab's middle, and followed to the interface along any field there.", "check_against_measurements": {"summary": "The barriers were compared with published measurements on 249 pairs, whatever face was measured and with a pair's two barriers related by its measured gap, and were 0.45 eV off for electrons and 0.53 for holes (root mean square), with the largest misses on wide gaps. Their differences between two substrates under one metal beat predicting none, though for electrons only narrowly without the gaps of over 5 eV, but those between two metals on one substrate didn't: they were 0.44 eV off against 0.38, though 70% of those measured at 0.2 eV or more had the right sign. The works were compared with those of 62 pairs, mostly from liquid drops on ceramics or glass and then raised by 28% (the median by which the solid metals' calculated surface energies exceed their liquids' measured surface tensions), and were 0.76 J/m² too high on average, most of all on nitrides, SiC and diamond, and their differences were worse than predicting none (1.04 against 0.54 J/m²). The dipole is unchecked. Where two metals' barriers were calculated to differ by 0.65 eV or more, the measured difference was typically a third of that, so a ranking of metals is the calculation's, and may not hold in real contacts. The 25 electron barriers that were calculated at 0.6 eV or less, with 1.5 eV or more for holes, were 0.5 eV too low on average. About a fifth of the library was added after this comparison: most of its magnets, ordered alloys and semimetals, every crystal of over 24 atoms, and those with Pr, Nd or a noble gas. Eleven electron barriers with those metals, seven of them Cr's, were then 0.77 eV off, or 0.43 without Cr on BN, which was 2.2 eV too low. Three more were stopped unfinished.", "properties": {"electron barrier": {"bar": "missed, with an error in a change of substrate of 0.63 eV, against a bar of 0.40 and 1.31 for predicting no change", "least_change_taken_as_resolved": "0.65 eV"}, "hole barrier": {"bar": "missed, with an error in a change of substrate of 0.80 eV, against a bar of 0.40 and 1.71 for predicting no change", "least_change_taken_as_resolved": "0.8 eV"}}, "failed": {"a barrier's change between two metals on one substrate": "an error of 0.44 eV, against a bar of 0.40 and 0.38 for predicting no change", "work of separation": "an error in a change of 1.04 J/m², against a bar of 0.45 and 0.54 for predicting no change"}}, "known_limit": "Against measurements of liquid metals on crystals with a gap, this method's works of separation did worse than predicting no change. They are those of ideal, clean faces, and can be many times the measured ones, above all on diamond, SiC and nitrides.", "warnings": ["VN is taken to have no magnetic order, and so has no spin here, whether or not r²SCAN would give it a moment.", "Nothing tests how far the two crystals would react in time, or whether this interface could be grown. Other faces, endings or oxygen contents can give very different values."], "caution": "Some of these results are doubtful; see the notes after them.", "substrate": {"formula": "PbTiO3", "space_group": "P4mm", "lattice_lengths_A": [3.895, 3.895, 4.133], "face": "(100)", "cells_in_the_ending": 1, "outer_planes_before_relaxing": "TiO₂, PbO at 1.9 Å", "on_the_relaxed_bare_face": "each element's outermost atom lies at a depth of 0.0 Å for O, 0.2 Å for Ti and 1.8 Å for Pb", "hse06_gap_eV": 2.86, "r2scan_rvv10_gap_without_spin_orbit_coupling_eV": 2.0, "spin_orbit_coupling_included": true, "bare_ionisation_energy_eV": 6.12, "bare_electron_affinity_eV": 3.27}, "film": {"formula": "VN", "space_group": "Fm-3m", "lattice_lengths_A": [4.099, 4.099, 4.099], "face": "(100)", "cells_in_the_ending": 1, "outer_planes_before_relaxing": "VN, VN at 2.0 Å", "on_the_relaxed_bare_face": "each element's outermost atom lies at a depth of 0.0 Å for N and 0.3 Å for V", "note": "The lattice lengths are the unstrained crystal's, and the bare levels the strained film's.", "bare_work_function_eV": 3.75}, "fit": "2 cells of VN(100) on 1 of PbTiO₃(100), with [010] along [010], in 16.1 Å² and 49 atoms; the film is strained by +0.8% and −5.0% in the plane and +1.5% along its normal", "values": {"electron_barrier_eV": 0.38, "hole_barrier_eV": 2.48, "work_of_separation_J_per_m2": 2.52, "shortest_distance_across_A": 2.03, "interface_dipole_eV": 0.11}, "standard_errors": {"electron_barrier_eV": 0.2, "hole_barrier_eV": 0.2, "interface_dipole_eV": 0.2}, "definitions": {"electron_barrier_eV": "The substrate's conduction edge less the Fermi level.", "hole_barrier_eV": "The Fermi level less the substrate's valence edge.", "work_of_separation_J_per_m2": "The energy to part the interface into two relaxed slabs, with the film still strained.", "shortest_distance_across_A": "The shortest distance between an atom of the substrate and one of the film.", "interface_dipole_eV": "How far joining raises the film's levels against the substrate's, from where a common vacuum level puts them.", "standard_errors": "Rough allowances for tied endings, a field in a slab, charge in r²SCAN's bands or a semimetal's gap on the k-mesh. They aren't statistical, and leave out the method's own error."}, "search": ["the learned potential PET-MAD, with D3's dispersion, relaxed 32 placings of 2 pairs of endings, and has a work of separation of 2.53 J/m² for this one", "PbTiO₃ ends, before relaxing and in one cell of its face, in TiO₂, PbO at 1.9 Å", "VN ends, before relaxing and in one cell of its face, in VN, VN at 2.0 Å"], "other_endings": ["in the same DFT with PbTiO₃ ending in PbO, TiO₂ at 1.9 Å, which ranks 1.60 J/m² behind: electron barrier 0.35 eV, hole barrier 2.51 eV, dipole +1.13 eV and work of separation 0.92 J/m², with a bare ionisation energy of 5.13 eV for PbTiO₃ and V–O nearest across (its joined cell's furthest atom, of V, moved 0.31 Å; less sure, for charge in r²SCAN's own bands)"], "bonding": "shortest distance across 2.03 Å (N–Ti, the film's atom first); contacts within 1.17 times their covalent radii and 0.7 Å of both atoms' shortest: N–Ti 6.2 per nm² at 2.03 Å, V–O 12.4 per nm² at 2.10–2.14 Å", "structure": {"cell_A": [[3.895, 0.0, 0.0], [0.0, 4.133, 0.0], [0.0, 0.0, 43.2]], "symbols": "Pb O Ti O O Pb O Ti O O Pb O Ti O O Pb O Ti O O Pb O Ti O O V N V N V N V N V N V N V N V N V N V N V N V N", "substrate_atoms": 25, "positions_from_the_learned_potential_A": [[0.01, 3.96, 6.62], [1.95, 2.58, 6.61], [1.95, 2.21, 8.46], [1.94, 0.44, 8.47], [3.89, 2.58, 8.49], [0.01, 4.12, 10.49], [1.94, 2.56, 10.46], [1.95, 2.23, 12.4], [1.95, 0.44, 12.4], [0.0, 2.54, 12.4], [0.0, 0.02, 14.34], [1.95, 2.54, 14.34], [1.95, 2.23, 16.29], [1.95, 0.44, 16.29], [0.0, 2.54, 16.29], [0.0, 0.02, 18.24], [1.95, 2.54, 18.24], [1.94, 2.23, 20.16], [1.95, 0.45, 20.2], [0.0, 2.55, 20.2], [3.89, 0.04, 22.13], [1.95, 2.54, 22.13], [1.95, 2.26, 24.02], [1.95, 0.42, 24.11], [0.0, 2.53, 24.11], [0.0, 0.38, 36.32], [1.96, 0.38, 36.59], [0.01, 2.45, 34.51], [0.01, 0.38, 34.36], [0.01, 0.38, 32.32], [0.01, 2.45, 32.32], [0.0, 2.37, 30.36], [0.0, 0.36, 30.24], [0.0, 0.29, 28.1], [0.0, 2.43, 28.22], [0.0, 2.64, 26.17], [0.01, 0.48, 26.14], [1.95, 2.44, 36.32], [0.01, 2.45, 36.59], [1.95, 0.38, 34.51], [1.96, 2.45, 34.36], [1.95, 2.45, 32.32], [1.95, 0.38, 32.32], [1.95, 0.58, 30.37], [1.95, 2.57, 30.22], [1.95, 2.63, 28.07], [1.95, 0.49, 28.23], [1.95, 0.32, 26.19], [1.95, 2.43, 26.09]], "relaxed_positions_A": [[0.01, 3.96, 6.62], [1.95, 2.58, 6.61], [1.95, 2.21, 8.46], [1.94, 0.44, 8.47], [3.89, 2.58, 8.49], [0.01, 4.12, 10.49], [1.94, 2.56, 10.46], [1.95, 2.23, 12.4], [1.95, 0.44, 12.4], [0.0, 2.54, 12.4], [0.0, 0.02, 14.34], [1.95, 2.54, 14.34], [1.95, 2.23, 16.29], [1.95, 0.44, 16.29], [0.0, 2.54, 16.29], [0.0, 0.02, 18.24], [1.95, 2.54, 18.24], [1.95, 2.23, 20.17], [1.95, 0.45, 20.19], [-0.0, 2.55, 20.19], [3.9, 0.03, 22.17], [1.95, 2.53, 22.12], [1.95, 2.24, 24.04], [1.95, 0.41, 24.09], [-0.0, 2.52, 24.1], [-0.0, 0.42, 36.37], [1.95, 0.42, 36.64], [-0.0, 2.49, 34.57], [-0.0, 0.42, 34.42], [-0.0, 0.43, 32.37], [-0.0, 2.49, 32.37], [0.0, 2.36, 30.39], [-0.0, 0.35, 30.28], [-0.0, 0.3, 28.08], [0.0, 2.42, 28.27], [-0.0, 2.61, 26.2], [-0.0, 0.49, 26.11], [1.94, 2.49, 36.37], [-0.0, 2.49, 36.64], [1.95, 0.42, 34.57], [1.95, 2.49, 34.42], [1.95, 2.49, 32.37], [1.95, 0.43, 32.37], [1.95, 0.54, 30.41], [1.95, 2.55, 30.26], [1.95, 2.64, 28.04], [1.95, 0.5, 28.27], [1.95, 0.31, 26.22], [1.95, 2.41, 26.06]], "largest_force_eV_per_A": 0.073}, "notes_on_the_results": {"warnings": ["The Fermi level has reached r²SCAN's own conduction band, whose carriers hold it back, so the barriers are less sure. The edges are read just behind the relaxed atoms."]}, "run_times": ["structure search with the learned potential PET-MAD and D3 (49 atoms): 114 s on 16 vCPUs (AMD EPYC).", "r²SCAN+rVV10 potentials and edges of a bulk crystal in our DFT code (5 atoms): 4 s on 16 vCPUs (AMD EPYC).", "HSE06 band edges of a bulk crystal in our DFT code (5 atoms): 10 s on 16 vCPUs (AMD EPYC).", "r²SCAN+rVV10 relaxation of a slab in our DFT code, 5 runs (24 to 49 atoms): 29 to 181 s each on 16 vCPUs (AMD EPYC, Intel Xeon).", "r²SCAN+rVV10 single point of a slab in our DFT code, 5 runs (24 to 49 atoms): 22 to 109 s each on 16 vCPUs (AMD EPYC, Intel Xeon)."]}